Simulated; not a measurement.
{"formula": "RaAcAgS3", "space_group": "C2/m", "property": "orbital make-up of the electronic states", "method": {"name": "r²SCAN+rVV10, with Löwdin's projections of the states", "program": "our DFT code", "known_error": "In our tests on 61 crystals, our DFT code and VASP agreed within 0.05 eV on a centre and 1 point on a share nine times in ten, but another choice of orbitals often changes a share by 10 to 60% of itself, and typically moves a centre by 0.1 eV, or by 0.3 for an early metal's d and 0.7 for a metal's p."}, "notes": ["Our DFT code projects the states on free atoms' orbitals, made orthogonal by Löwdin's method, and our own script averages over energy, so counts and shares are approximate.", "A shell's centre is the mean energy of the middle 80% of its filled states, over all its element's atoms, and its marks are the means around their 10% and 90% points. Its count includes its share of the bonds, so a formally empty shell has one too.", "Energies are from the valence-band top, and states are counted down to −12 eV, or −17 for Ac 6d and S 3p. A shell may have gaps between its marks, so its centre is a mean and needn't be a level. Weight in a distant band can pull a mark far out, and the centre too.", "The shares of the highest filled and the lowest empty state are means over any states that are degenerate with them. Those within 0.3 eV can differ, since a flatter band nearby can outweigh that state.", "The empty d shell of Ra is projected on for the shares, and not for the counts.", "The d shells of Ra and Ac are wide enough to take in part of the neighbours' states, so their weight in the filled states can be too high.", "The f shell of Ac is empty in the free atom, so its count is mixed in from other states, and its weight in the filled states depends much on the projection.", "The values leave out spin–orbit coupling.", "The remaining notes are on the crystal's structure and ground state.", "Nearly all the compounds of Ra from which the hull is built are copies of like elements' compounds, so a missing competing phase is likelier than usual.", "r²SCAN+rVV10 puts Cu's and Ag's filled d levels too high, so such a compound's gap is typically 0.6 to 1.1 eV too narrow, and can close."], "caution": "Some of these results are doubtful; see the notes after them.", "structure": {"cell": {"a": 18.574, "b": 4.333, "c": 8.783, "beta": 104.23}, "sites": [["Ag", "4i", 0.0203, 0, 0.7103], ["Ra", "4i", 0.3687, 0, 0.9316], ["Ac", "4i", 0.3374, 0, 0.4144], ["S", "2a", 0, 0, 0], ["S", "2d", 0, 0.5, 0.5], ["S", "4i", 0.1719, 0, 0.3585], ["S", "4i", 0.1729, 0, 0.8187]], "relaxed_in": "r²SCAN+rVV10", "starting_structure": "a guess, made by putting other elements into another crystal's structure, with its cell estimated from like compounds, by learned potentials and a fit to DFT's volumes"}, "values": {"filled_shells": {"Ag 4d": {"electrons_per_atom": 9.9, "centre_eV": -2.92, "lower_mark_eV": -3.7, "upper_mark_eV": -1.4}, "Ac 6d": {"electrons_per_atom": 1.9, "centre_eV": null, "lower_mark_eV": null, "upper_mark_eV": -1.3}, "Ac 5f": {"electrons_per_atom": 0.5, "centre_eV": -2.58, "lower_mark_eV": -10.7, "upper_mark_eV": -0.7}, "S 3p": {"electrons_per_atom": 5.0, "centre_eV": -1.77, "lower_mark_eV": -3.5, "upper_mark_eV": -0.6}}, "shares_within_0.3_eV_of_the_valence_band_top_percent": {"S 3p": 66, "Ag 4d": 22, "Ac 6d": 3, "Ra 6d": 2, "Ac 5f": 2, "the rest": 5}, "shares_within_0.3_eV_of_the_conduction_band_bottom_percent": {"Ra 6d": 18, "S 3p": 10, "Ac 6d": 8, "Ac 5f": 1, "Ag 4d": 1, "the rest": 62}, "shares_of_the_highest_filled_state_percent": {"S 3p": 66, "Ag 4d": 26, "Ra 6d": 3, "Ac 6d": 2, "Ac 5f": 2, "the rest": 1}, "shares_of_the_lowest_empty_state_percent": {"Ra 6d": 14, "S 3p": 6, "Ac 6d": 3, "Ac 5f": 1, "the rest": 75}}, "ground_state": {"method": "r²SCAN+rVV10", "program": "our DFT code", "energy_above_hull_meV_per_atom": 44, "magnetic_order": "none"}, "notes_on_the_results": {"notes": ["Part of Ac 6d lies far down, among the s bands, which pull its lower mark down to −11.9 eV, and can pull its centre too, which comes out at −3.90 eV, so neither is given as a value.", "The rest of the states lies in shells that aren't named, such as most elements' outer s, or in no orbital, as between the atoms. At the conduction-band bottom it is so large that the named shells are a poor description. Most metals' empty p shells aren't projected on, so their neighbours' counts and shares take in part of that weight."]}, "run_times": {"this_property": ["Our DFT code, r²SCAN+rVV10 single point with density of states, 2 runs (12 atoms, 108 k-points, 1,183-point k-mesh for the density of states): 98 s to 2.4 min each on 16 vCPUs (Intel Xeon).", "Of these, the runs added for the analysis of the shells (methods run: r²SCAN+rVV10) used 26 vCPU-minutes.", "Of these, the runs added for the analysis of the band edges (methods run: r²SCAN+rVV10) used 39 vCPU-minutes.", "A calculation may also rest on runs that weren't added for it."]}}